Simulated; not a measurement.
{"material": "I-42d CuInSe₂(110) on Pna2₁ BiInO₃(100)", "family": "junctions of semiconductors and insulators", "design": {"substrate": "BiInO3", "film": "CuInSe2", "fit": 1}, "method": "One abrupt interface between two stoichiometric slabs in vacuum, at 0 K, with the film strained to the substrate. Indices are on the axes of each space group's standard setting. Each crystal was relaxed beforehand in r²SCAN+rVV10 in VASP. The learned potential PET-MAD ranked its faces and endings, and with D3 chose the arrangement, and but for magnetic metals and some other magnets set the film's thinning and inner displacements and each slab's far face, which DFT holds as they are. r²SCAN+rVV10 in our DFT code (PAW, 480 eV, dipole correction) relaxed up to 6 Å on each side of the interface, and the same atoms of each slab alone, for up to three pairs of endings. The values are those of the pair with the highest work of separation less the cost of its two cuts, which is the potential's less what the bare slabs gain in DFT. Band edges are those of the unstrained bulk crystals in HSE06, plus any spin–orbit shift, lined up by the atoms' potentials in each slab's middle, and followed to the interface along any field there. The spin–orbit shifts of BiInO₃ and CuInSe₂ are HSE06's own, on that build. They're how far the whole zone's edges move, against the mean potential, when the coupling is turned on.", "check_against_measurements": {"summary": "The valence offsets were compared with published measurements on 103 pairs, whatever face was measured, and the conduction offsets on 40, many of them derived from measured gaps. They were 0.91 and 0.93 eV off (root mean square). Half of the valence offsets were within 0.38 eV, but 19 missed by over 1 eV, and the worst by 3.9 eV. Sorted afterwards, those with a face that is said to be made neutral by a partly filled plane, or with a warning of a field, did no better than predicting no change, and those with a gap of over 6 eV were about 1.2 eV off. The work and the dipole are unchecked. About a fifth of the library was added after this comparison: most of its magnets, ordered alloys and semimetals, every crystal of over 24 atoms, and those with Pr, Nd or a noble gas.", "properties": {"valence offset": {"bar": "missed, with a mean error in a change of 0.92 eV, against a bar of 0.35 and 1.76 for predicting no change", "least_change_taken_as_resolved": "0.95 eV"}, "conduction offset": {"bar": "missed, with a mean error in a change of 0.70 eV, against a bar of 0.35 and 1.42 for predicting no change", "least_change_taken_as_resolved": "0.95 eV"}}}, "known_limit": "Our DFT code often warns that a k-mesh, which is shifted off Γ, lacks the crystal's symmetry. For 107 bulk crystals with that warning, the HSE06 gaps were within 0.1 eV of VASP's. Its effect on the slabs is untested.", "warnings": ["Nothing tests how far the two crystals would react in time, or whether this interface could be grown. Other faces, endings or oxygen contents can give very different values."], "caution": "Some of these results are doubtful; see the notes after them.", "substrate": {"formula": "BiInO3", "space_group": "Pna2_1", "lattice_lengths_A": [5.972, 5.618, 8.322], "face": "(100)", "cells_in_the_ending": 1, "outer_planes_before_relaxing": "O₂, BiO at 0.9 Å, In₂O at 1.3 Å, Bi at 1.6 Å", "on_the_relaxed_bare_face": "each element's outermost atom lies at a depth of 0.0 Å for O, 0.5 Å for Bi and 1.1 Å for In", "hse06_gap_eV": 3.68, "r2scan_rvv10_gap_without_spin_orbit_coupling_eV": 3.42, "spin_orbit_coupling_included": true, "bare_ionisation_energy_eV": 6.92, "bare_electron_affinity_eV": 3.24}, "film": {"formula": "CuInSe2", "space_group": "I-42d", "lattice_lengths_A": [5.786, 5.786, 11.613], "face": "(110)", "cells_in_the_ending": 1, "outer_planes_before_relaxing": "CuInSe₂, CuInSe₂ at 2.2 Å", "on_the_relaxed_bare_face": "each element's outermost atom lies at a depth of 0.0 Å for Se, 0.8 Å for In and 0.9 Å for Cu", "note": "The lattice lengths are the unstrained crystal's, and the bare levels the strained film's.", "hse06_gap_eV": 0.69, "r2scan_rvv10_gap_without_spin_orbit_coupling_eV": 0.03, "spin_orbit_coupling_included": true, "bare_ionisation_energy_eV": 5.48, "bare_electron_affinity_eV": 4.79}, "fit": "2 cells of CuInSe₂(110) on 2 of BiInO₃(100), with [1-10] along [001], in 93.5 Å² and 228 atoms; the film is strained by +1.7% and −3.2% in the plane and +1.4% along its normal", "values": {"valence_offset_eV": 1.78, "conduction_offset_eV": -1.2, "work_of_separation_J_per_m2": 0.94, "shortest_distance_across_A": 1.98, "interface_dipole_eV": 0.35, "alignment": "straddling (type I), with the lower conduction edge in CuInSe₂ and the higher valence edge in CuInSe₂"}, "standard_errors": {}, "definitions": {"valence_offset_eV": "The film's valence edge less the substrate's.", "conduction_offset_eV": "The film's conduction edge less the substrate's.", "work_of_separation_J_per_m2": "The energy to part the interface into two relaxed slabs, with the film still strained.", "shortest_distance_across_A": "The shortest distance between an atom of the substrate and one of the film.", "interface_dipole_eV": "How far joining raises the film's levels against the substrate's, from where a common vacuum level puts them."}, "search": ["the learned potential PET-MAD, with D3's dispersion, relaxed 32 placings, and has a work of separation of 0.94 J/m² for this one", "BiInO₃ ends, before relaxing and in one cell of its face, in O₂, BiO at 0.9 Å, In₂O at 1.3 Å, Bi at 1.6 Å", "CuInSe₂ ends, before relaxing and in one cell of its face, in CuInSe₂, CuInSe₂ at 2.2 Å"], "other_endings": [], "bonding": "shortest distance across 1.98 Å (Cu–O, the film's atom first); contacts within 1.17 times their covalent radii and 0.7 Å of both atoms' shortest: Cu–O 1.1 per nm² at 1.98 Å, In–O 3.2 per nm² at 2.11–2.42 Å, Se–In 4.3 per nm² at 2.81–3.06 Å", "structure": {"cell_A": [[0.0, 8.322, 0.0], [-11.237, 0.0, 0.0], [0.0, 0.0, 56.0]], "symbols": "O O Bi O In In O Bi O O O O Bi O In In O Bi O O O O Bi O In In O Bi O O O O Bi O In In O Bi O O O O Bi O In In O Bi O O O O Bi O In In O Bi O O O O Bi O In In O Bi O O O O Bi O In In O Bi O O O O Bi O In In O Bi O O O O Bi O In In O Bi O O O O Bi O In In O Bi O O O O Bi O In In O Bi O O O O Bi O In In O Bi O O O O Bi O In In O Bi O O Se Cu In Se Se Cu In Se Se Cu In Se Se Cu In Se Se Cu In Se Se Cu In Se Se Cu In Se Se Cu In Se Se Cu In Se Se Cu In Se Se Cu In Se Se Cu In Se Se Cu In Se Se Cu In Se Se Cu In Se Se Cu In Se Se Cu In Se Se Cu In Se Se Cu In Se Se Cu In Se Se Cu In Se Se Cu In Se", "substrate_atoms": 140, "positions_from_the_learned_potential_A": [[-1.79, 5.84, 6.75], [-1.68, 1.86, 6.82], [-2.58, 0.0, 7.28], [-4.89, 3.95, 7.45], [-0.06, 5.93, 7.87], [-5.59, 2.03, 7.94], [-0.64, 8.03, 8.13], [-2.77, 4.31, 7.94], [-3.75, 6.19, 8.71], [-3.82, 1.15, 8.83], [-1.1, 5.35, 9.63], [-0.85, 1.95, 9.89], [-0.04, 8.25, 10.44], [-3.49, 3.85, 10.43], [-2.84, 5.98, 10.75], [-2.84, 1.85, 10.71], [-2.18, 8.02, 11.03], [-5.62, 4.11, 11.16], [-4.72, 6.11, 11.75], [-4.52, 1.2, 11.99], [-1.72, 5.37, 12.52], [-1.91, 1.94, 12.76], [-2.8, 8.31, 13.39], [-4.98, 3.87, 13.47], [-0.0, 6.02, 13.74], [-5.62, 1.86, 13.74], [-0.64, 8.03, 14.02], [-2.82, 4.15, 14.09], [-3.71, 6.1, 14.72], [-3.9, 1.2, 14.97], [-1.09, 5.37, 15.5], [-0.9, 1.94, 15.75], [-0.01, 8.31, 16.38], [-3.45, 3.87, 16.45], [-2.81, 6.02, 16.73], [-2.81, 1.86, 16.73], [-2.17, 8.03, 17.01], [-5.61, 4.15, 17.08], [-4.72, 6.1, 17.71], [-4.52, 1.2, 17.96], [-1.72, 5.37, 18.49], [-1.91, 1.94, 18.74], [-2.8, 8.31, 19.37], [-4.98, 3.87, 19.44], [-0.0, 6.02, 19.71], [-5.62, 1.86, 19.72], [-0.64, 8.03, 19.99], [-2.82, 4.15, 20.07], [-3.71, 6.1, 20.7], [-3.9, 1.2, 20.94], [-1.09, 5.37, 21.47], [-0.87, 1.95, 21.74], [-11.23, 8.27, 22.33], [-3.46, 3.89, 22.43], [-2.79, 5.98, 22.73], [-2.78, 1.86, 22.7], [-2.16, 8.0, 22.92], [-5.59, 4.13, 23.01], [-4.77, 6.11, 23.62], [-4.53, 1.27, 23.81], [-1.87, 5.4, 24.77], [-1.94, 1.98, 24.71], [-2.73, 8.3, 25.3], [-4.95, 3.95, 25.47], [-11.18, 6.06, 25.57], [-5.49, 1.88, 25.6], [-0.55, 8.06, 25.69], [-3.03, 4.53, 26.42], [-4.06, 6.4, 26.66], [-3.93, 1.12, 26.82], [-7.4, 5.84, 6.75], [-7.3, 1.86, 6.82], [-8.2, 0.0, 7.28], [-10.5, 3.95, 7.45], [-5.67, 5.93, 7.87], [-11.21, 2.03, 7.94], [-6.26, 8.03, 8.13], [-8.38, 4.31, 7.94], [-9.36, 6.19, 8.71], [-9.44, 1.15, 8.83], [-6.72, 5.35, 9.63], [-6.47, 1.95, 9.89], [-5.66, 8.25, 10.44], [-9.11, 3.85, 10.43], [-8.46, 5.98, 10.75], [-8.46, 1.85, 10.71], [-7.8, 8.02, 11.03], [-0.0, 4.11, 11.16], [-10.34, 6.11, 11.75], [-10.14, 1.2, 11.99], [-7.33, 5.37, 12.52], [-7.53, 1.94, 12.76], [-8.42, 8.31, 13.39], [-10.59, 3.87, 13.47], [-5.62, 6.02, 13.74], [-11.23, 1.86, 13.74], [-6.26, 8.03, 14.02], [-8.43, 4.15, 14.09], [-9.32, 6.1, 14.72], [-9.52, 1.2, 14.97], [-6.71, 5.37, 15.5], [-6.52, 1.94, 15.75], [-5.63, 8.31, 16.38], [-9.07, 3.87, 16.45], [-8.43, 6.02, 16.73], [-8.43, 1.86, 16.73], [-7.78, 8.03, 17.01], [-11.23, 4.15, 17.08], [-10.34, 6.1, 17.71], [-10.14, 1.2, 17.96], [-7.33, 5.37, 18.49], [-7.53, 1.94, 18.74], [-8.42, 8.31, 19.37], [-10.59, 3.87, 19.44], [-5.62, 6.02, 19.71], [-11.23, 1.86, 19.72], [-6.26, 8.03, 19.99], [-8.43, 4.15, 20.07], [-9.32, 6.1, 20.7], [-9.52, 1.2, 20.94], [-6.71, 5.37, 21.47], [-6.52, 1.95, 21.72], [-5.59, 8.3, 22.32], [-9.08, 3.85, 22.4], [-8.42, 6.02, 22.72], [-8.41, 1.83, 22.66], [-7.76, 8.02, 23.09], [-11.17, 4.05, 22.97], [-10.38, 6.09, 23.61], [-10.08, 1.2, 23.86], [-7.5, 5.28, 24.56], [-7.51, 2.04, 24.71], [-8.43, 0.15, 25.39], [-10.49, 3.78, 25.16], [-5.82, 6.1, 25.55], [-0.04, 1.82, 25.62], [-6.28, 8.17, 25.85], [-8.53, 3.86, 26.11], [-9.82, 5.47, 27.04], [-9.44, 1.64, 26.72], [-1.12, 6.2, 49.09], [-0.07, 4.16, 48.37], [-5.76, 4.34, 48.41], [-1.17, 2.31, 49.25], [-9.4, 4.33, 47.0], [-2.19, 2.09, 47.12], [-2.51, 6.21, 46.91], [-3.81, 3.97, 46.77], [-1.03, 2.0, 44.98], [-10.88, 0.02, 44.86], [-10.86, 4.21, 44.85], [-1.06, 6.39, 44.73], [-3.85, 4.3, 42.9], [-8.07, 2.1, 42.78], [-2.45, 2.1, 42.78], [-9.47, 4.06, 42.66], [-1.04, 6.14, 40.83], [-10.88, 4.18, 40.71], [-10.88, 0.02, 40.71], [-1.04, 2.22, 40.59], [-9.47, 4.3, 38.76], [-2.45, 2.1, 38.64], [-2.45, 6.26, 38.63], [-3.85, 4.06, 38.51], [-1.04, 1.98, 36.68], [-10.88, 0.02, 36.56], [-10.88, 4.18, 36.56], [-1.04, 6.39, 36.44], [-3.85, 4.3, 34.61], [-8.07, 2.1, 34.49], [-2.45, 2.1, 34.49], [-9.47, 4.06, 34.37], [-1.02, 6.15, 32.58], [-10.94, 4.14, 32.47], [-10.87, 0.04, 32.4], [-1.08, 2.2, 32.25], [-9.37, 4.34, 30.66], [-2.36, 2.04, 30.18], [-2.58, 6.32, 30.52], [-3.79, 4.04, 30.31], [-0.96, 2.38, 28.25], [-10.16, 1.11, 28.49], [-10.92, 4.62, 28.64], [-1.29, 6.57, 28.32], [-6.74, 2.04, 49.09], [-5.69, 0.0, 48.37], [-0.15, 0.18, 48.41], [-6.79, 6.47, 49.25], [-3.78, 0.17, 47.0], [-7.81, 6.25, 47.12], [-8.13, 2.04, 46.91], [-9.42, 8.13, 46.77], [-6.64, 6.16, 44.98], [-5.26, 4.18, 44.86], [-5.25, 0.05, 44.85], [-6.67, 2.23, 44.73], [-9.47, 0.14, 42.9], [-2.45, 6.26, 42.78], [-8.07, 6.26, 42.78], [-3.85, 8.22, 42.66], [-6.66, 1.98, 40.83], [-5.26, 0.02, 40.71], [-5.26, 4.18, 40.71], [-6.66, 6.39, 40.59], [-3.85, 0.14, 38.76], [-8.07, 6.26, 38.64], [-8.07, 2.1, 38.63], [-9.47, 8.22, 38.51], [-6.66, 6.14, 36.68], [-5.26, 4.18, 36.56], [-5.26, 0.02, 36.56], [-6.66, 2.22, 36.44], [-9.47, 0.14, 34.61], [-2.45, 6.26, 34.49], [-8.07, 6.26, 34.49], [-3.85, 8.22, 34.37], [-6.7, 1.97, 32.53], [-5.23, 0.08, 32.39], [-5.3, 4.14, 32.44], [-6.59, 6.41, 32.34], [-3.89, 0.21, 30.4], [-7.9, 6.2, 30.35], [-8.09, 2.08, 30.29], [-9.41, 8.14, 30.24], [-6.81, 6.19, 28.24], [-5.66, 4.31, 28.93], [-5.01, 8.08, 28.03], [-6.47, 2.19, 28.31]], "relaxed_positions_A": [[-1.79, 5.84, 6.75], [-1.68, 1.86, 6.82], [-2.58, 0.0, 7.28], [-4.89, 3.95, 7.45], [-0.06, 5.93, 7.87], [-5.59, 2.03, 7.94], [-0.64, 8.03, 8.13], [-2.77, 4.31, 7.94], [-3.75, 6.19, 8.71], [-3.82, 1.15, 8.83], [-1.1, 5.35, 9.63], [-0.85, 1.95, 9.89], [-0.04, 8.25, 10.44], [-3.49, 3.85, 10.43], [-2.84, 5.98, 10.75], [-2.84, 1.85, 10.71], [-2.18, 8.02, 11.03], [-5.62, 4.11, 11.16], [-4.72, 6.11, 11.75], [-4.52, 1.2, 11.99], [-1.72, 5.37, 12.52], [-1.91, 1.94, 12.76], [-2.8, 8.31, 13.39], [-4.98, 3.87, 13.47], [-0.0, 6.02, 13.74], [-5.62, 1.86, 13.74], [-0.64, 8.03, 14.02], [-2.82, 4.15, 14.09], [-3.71, 6.1, 14.72], [-3.9, 1.2, 14.97], [-1.09, 5.37, 15.5], [-0.9, 1.94, 15.75], [-0.01, 8.31, 16.38], [-3.45, 3.87, 16.45], [-2.81, 6.02, 16.73], [-2.81, 1.86, 16.73], [-2.17, 8.03, 17.01], [-5.61, 4.15, 17.08], [-4.72, 6.1, 17.71], [-4.52, 1.2, 17.96], [-1.72, 5.37, 18.49], [-1.91, 1.94, 18.74], [-2.8, 8.31, 19.37], [-4.98, 3.87, 19.44], [-0.0, 6.02, 19.71], [-5.62, 1.86, 19.72], [-0.64, 8.03, 19.99], [-2.82, 4.15, 20.07], [-3.71, 6.1, 20.7], [-3.9, 1.2, 20.94], [-1.09, 5.37, 21.47], [-0.89, 1.94, 21.71], [-11.24, 8.29, 22.35], [-3.45, 3.89, 22.41], [-2.79, 5.98, 22.73], [-2.79, 1.87, 22.7], [-2.18, 8.0, 22.9], [-5.58, 4.14, 23.03], [-4.77, 6.1, 23.63], [-4.54, 1.29, 23.81], [-1.85, 5.39, 24.74], [-1.94, 1.97, 24.7], [-2.72, 8.28, 25.3], [-4.94, 3.94, 25.45], [-11.17, 6.05, 25.59], [-5.48, 1.87, 25.62], [-0.54, 8.05, 25.66], [-3.01, 4.52, 26.39], [-4.02, 6.38, 26.65], [-3.9, 1.08, 26.82], [-7.4, 5.84, 6.75], [-7.3, 1.86, 6.82], [-8.2, 0.0, 7.28], [-10.5, 3.95, 7.45], [-5.67, 5.93, 7.87], [-11.21, 2.03, 7.94], [-6.26, 8.03, 8.13], [-8.38, 4.31, 7.94], [-9.36, 6.19, 8.71], [-9.44, 1.15, 8.83], [-6.72, 5.35, 9.63], [-6.47, 1.95, 9.89], [-5.66, 8.25, 10.44], [-9.11, 3.85, 10.43], [-8.46, 5.98, 10.75], [-8.46, 1.85, 10.71], [-7.8, 8.02, 11.03], [-0.0, 4.11, 11.16], [-10.34, 6.11, 11.75], [-10.14, 1.2, 11.99], [-7.33, 5.37, 12.52], [-7.53, 1.94, 12.76], [-8.42, 8.31, 13.39], [-10.59, 3.87, 13.47], [-5.62, 6.02, 13.74], [-11.23, 1.86, 13.74], [-6.26, 8.03, 14.02], [-8.43, 4.15, 14.09], [-9.32, 6.1, 14.72], [-9.52, 1.2, 14.97], [-6.71, 5.37, 15.5], [-6.52, 1.94, 15.75], [-5.63, 8.31, 16.38], [-9.07, 3.87, 16.45], [-8.43, 6.02, 16.73], [-8.43, 1.86, 16.73], [-7.78, 8.03, 17.01], [-11.23, 4.15, 17.08], [-10.34, 6.1, 17.71], [-10.14, 1.2, 17.96], [-7.33, 5.37, 18.49], [-7.53, 1.94, 18.74], [-8.42, 8.31, 19.37], [-10.59, 3.87, 19.44], [-5.62, 6.02, 19.71], [-11.23, 1.86, 19.72], [-6.26, 8.03, 19.99], [-8.43, 4.15, 20.07], [-9.32, 6.1, 20.7], [-9.52, 1.2, 20.94], [-6.71, 5.37, 21.47], [-6.53, 1.94, 21.7], [-5.6, 8.32, 22.35], [-9.09, 3.86, 22.38], [-8.42, 6.02, 22.72], [-8.42, 1.84, 22.67], [-7.77, 8.03, 23.07], [-11.17, 4.06, 22.99], [-10.37, 6.08, 23.62], [-10.11, 1.23, 23.86], [-7.47, 5.27, 24.53], [-7.51, 2.04, 24.68], [-8.41, 0.15, 25.39], [-10.49, 3.78, 25.17], [-5.81, 6.1, 25.58], [-0.04, 1.82, 25.64], [-6.28, 8.17, 25.78], [-8.52, 3.84, 26.1], [-9.79, 5.45, 27.04], [-9.41, 1.64, 26.71], [-1.08, 6.22, 49.11], [-0.03, 4.18, 48.39], [-5.72, 4.36, 48.43], [-1.13, 2.33, 49.27], [-9.36, 4.36, 47.02], [-2.15, 2.11, 47.13], [-2.47, 6.23, 46.92], [-3.76, 3.99, 46.79], [-0.98, 2.02, 45.0], [-10.84, 0.04, 44.88], [-10.82, 4.23, 44.87], [-1.02, 6.41, 44.75], [-3.81, 4.33, 42.92], [-8.03, 2.12, 42.8], [-2.41, 2.12, 42.8], [-9.43, 4.08, 42.68], [-1.0, 6.16, 40.85], [-10.83, 4.2, 40.73], [-10.83, 0.04, 40.73], [-1.0, 2.25, 40.61], [-9.43, 4.33, 38.78], [-2.41, 2.12, 38.65], [-2.41, 6.28, 38.65], [-3.81, 4.08, 38.53], [-1.0, 2.0, 36.7], [-10.83, 0.04, 36.58], [-10.83, 4.2, 36.58], [-1.0, 6.41, 36.46], [-3.81, 4.33, 34.63], [-8.03, 2.12, 34.51], [-2.41, 2.12, 34.51], [-9.43, 4.08, 34.39], [-0.97, 6.15, 32.6], [-10.88, 4.16, 32.48], [-10.84, 0.06, 32.43], [-1.03, 2.23, 32.27], [-9.32, 4.35, 30.66], [-2.34, 2.08, 30.21], [-2.54, 6.32, 30.55], [-3.78, 4.05, 30.31], [-0.92, 2.36, 28.26], [-10.1, 1.1, 28.49], [-10.88, 4.6, 28.66], [-1.26, 6.53, 28.31], [-6.69, 2.06, 49.11], [-5.65, 0.02, 48.39], [-0.11, 0.2, 48.43], [-6.75, 6.49, 49.27], [-3.74, 0.19, 47.02], [-7.77, 6.27, 47.13], [-8.09, 2.07, 46.92], [-9.38, 8.16, 46.79], [-6.6, 6.18, 45.0], [-5.22, 4.2, 44.88], [-5.2, 0.07, 44.87], [-6.63, 2.25, 44.75], [-9.43, 0.16, 42.92], [-2.41, 6.28, 42.8], [-8.03, 6.28, 42.8], [-3.81, 8.24, 42.68], [-6.62, 2.0, 40.85], [-5.22, 0.04, 40.73], [-5.22, 4.2, 40.73], [-6.62, 6.41, 40.61], [-3.81, 0.16, 38.78], [-8.03, 6.28, 38.65], [-8.03, 2.12, 38.65], [-9.43, 8.24, 38.53], [-6.62, 6.16, 36.7], [-5.22, 4.2, 36.58], [-5.22, 0.04, 36.58], [-6.62, 2.25, 36.46], [-9.43, 0.16, 34.63], [-2.41, 6.28, 34.51], [-8.03, 6.28, 34.51], [-3.81, 8.24, 34.39], [-6.67, 1.98, 32.54], [-5.19, 0.1, 32.42], [-5.26, 4.16, 32.47], [-6.54, 6.43, 32.35], [-3.83, 0.22, 30.43], [-7.87, 6.22, 30.38], [-8.06, 2.07, 30.31], [-9.39, 8.14, 30.25], [-6.8, 6.23, 28.24], [-5.65, 4.35, 28.92], [-4.96, 8.09, 28.08], [-6.44, 2.2, 28.29]], "largest_force_eV_per_A": 0.076}, "notes_on_the_results": {"warnings": ["r²SCAN all but closes CuInSe₂'s gap, so its edges are less sure.", "The joined cell has rearranged, moving an atom of Cu in CuInSe₂ by 1.3 Å, and another search could end elsewhere.", "The comparison with measurements had no search of the whole zone, and took every spin–orbit shift from r²SCAN, so it doesn't test how the edges of BiInO₃ and CuInSe₂ are found here."]}, "run_times": ["structure search with the learned potential PET-MAD and D3 (228 atoms): 824 s on 16 vCPUs (AMD EPYC).", "r²SCAN+rVV10 potentials and edges of a bulk crystal in our DFT code, 2 runs (8 to 20 atoms): 10 s each on 16 vCPUs (AMD EPYC).", "HSE06 band edges of a bulk crystal in our DFT code (20 atoms): 13 s on 60 vCPUs (AMD EPYC).", "HSE06 band edges of a bulk crystal in our DFT code (8 atoms): 13 s on 16 vCPUs (AMD EPYC).", "r²SCAN+rVV10 relaxation of a slab in our DFT code, 3 runs (88 to 228 atoms): 121 to 2,244 s each on 16 vCPUs (AMD EPYC, Intel Xeon).", "r²SCAN+rVV10 single point of a slab in our DFT code (228 atoms): 368 s on 60 vCPUs (Intel Xeon).", "r²SCAN+rVV10 single point of a slab in our DFT code, 2 runs (88 to 140 atoms): 207 to 219 s each on 16 vCPUs (Intel Xeon).", "HSE06 band edges of BiInO₃, at listed points and over the zone, in our DFT code (20 atoms): 39 s on 16 vCPUs (Intel Xeon).", "HSE06 band edges of BiInO₃ over the zone, without and with spin–orbit coupling, each started from r²SCAN, in our DFT code (20 atoms): 426 s on 16 vCPUs (Intel Xeon).", "HSE06 band edges of CuInSe₂, at listed points and over the zone, in our DFT code (8 atoms): 32 s on 16 vCPUs (Intel Xeon).", "HSE06 band edges of CuInSe₂ over the zone, without and with spin–orbit coupling, each started from r²SCAN, in our DFT code (8 atoms): 376 s on 16 vCPUs (Intel Xeon)."]}